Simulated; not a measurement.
{"material": "I-42d ZnSiAs₂(100) on Pmc2₁ InGaN₂(100) [wurtzite (11-20)]", "family": "junctions of semiconductors and insulators", "design": {"substrate": "InGaN2", "film": "ZnSiAs2", "fit": 1}, "method": "One abrupt interface between two stoichiometric slabs in vacuum, at 0 K, with the film strained to the substrate. Indices are on the axes of each space group's standard setting. Each crystal was relaxed beforehand in r²SCAN+rVV10 in VASP. The learned potential PET-MAD ranked its faces and endings, and with D3 chose the arrangement, and but for magnetic metals and some other magnets set the film's thinning and inner displacements and each slab's far face, which DFT holds as they are. r²SCAN+rVV10 in our DFT code (PAW, 480 eV, dipole correction) relaxed up to 6 Å on each side of the interface, and the same atoms of each slab alone, for up to three pairs of endings. The values are those of the pair with the highest work of separation less the cost of its two cuts, which is the potential's less what the bare slabs gain in DFT. Band edges are those of the unstrained bulk crystals in HSE06, plus any spin–orbit shift from r²SCAN in VASP, lined up by the atoms' potentials in each slab's middle, and followed to the interface along any field there.", "check_against_measurements": {"summary": "The valence offsets were compared with published measurements on 103 pairs, whatever face was measured, and the conduction offsets on 40, many of them derived from measured gaps. They were 0.91 and 0.93 eV off (root mean square). Half of the valence offsets were within 0.38 eV, but 19 missed by over 1 eV, and the worst by 3.9 eV. Sorted afterwards, those with a face that is said to be made neutral by a partly filled plane, or with a warning of a field, did no better than predicting no change, and those with a gap of over 6 eV were about 1.2 eV off. The work and the dipole are unchecked. About a fifth of the library was added after this comparison: most of its magnets, ordered alloys and semimetals, every crystal of over 24 atoms, and those with Pr, Nd or a noble gas.", "properties": {"valence offset": {"bar": "missed, with a mean error in a change of 0.92 eV, against a bar of 0.35 and 1.76 for predicting no change", "least_change_taken_as_resolved": "0.95 eV"}, "conduction offset": {"bar": "missed, with a mean error in a change of 0.70 eV, against a bar of 0.35 and 1.42 for predicting no change", "least_change_taken_as_resolved": "0.95 eV"}}}, "warnings": ["Under this face, InGaN₂'s ordered cell has planes with unlike shares of In and Ga, where a random alloy's are alike. So its bare levels and the values belong to this ordering and ending, and needn't be the alloy's.", "InGaN₂ is a small ordered cell, which stands for a crystal whose mixed atoms are usually disordered. Its gap and band edges may differ from a random one's by a few tenths of an eV.", "Nothing tests how far the two crystals would react in time, or whether this interface could be grown. Other faces, endings or oxygen contents can give very different values."], "caution": "Some of these results are doubtful; see the notes after them.", "substrate": {"formula": "InGaN2", "space_group": "Pmc2_1", "lattice_lengths_A": [3.341, 5.848, 5.45], "face": "(100)", "cells_in_the_ending": 1, "outer_planes_before_relaxing": "In₂N₂, Ga₂N₂ at 1.7 Å", "on_the_relaxed_bare_face": "each element's outermost atom lies at a depth of 0.0 Å for N, 0.1 Å for In and 1.6 Å for Ga", "hse06_gap_eV": 1.59, "r2scan_rvv10_gap_without_spin_orbit_coupling_eV": 0.82, "spin_orbit_coupling_included": true, "bare_ionisation_energy_eV": 5.53, "bare_electron_affinity_eV": 3.94}, "film": {"formula": "ZnSiAs2", "space_group": "I-42d", "lattice_lengths_A": [5.592, 5.592, 10.902], "face": "(100)", "cells_in_the_ending": 1, "outer_planes_before_relaxing": "As₂, Zn₂Si₂ at 1.4 Å, As₄ at 2.8 Å (the cut goes through a plane of As₄, and leaves it partly filled, with As₂)", "on_the_relaxed_bare_face": "each element's outermost atom lies at a depth of 0.0 Å for As, 1.5 Å for Si and 1.6 Å for Zn", "note": "The lattice lengths are the unstrained crystal's, and the bare levels the strained film's.", "hse06_gap_eV": 1.69, "r2scan_rvv10_gap_without_spin_orbit_coupling_eV": 1.37, "spin_orbit_coupling_included": true, "bare_ionisation_energy_eV": 5.35, "bare_electron_affinity_eV": 3.66}, "fit": "1 cell of ZnSiAs₂(100) on 2 of InGaN₂(100), with [010] along [010], in 63.7 Å² and 176 atoms; the film is strained by +4.6% and +0.0% in the plane and −1.9% along its normal", "values": {"valence_offset_eV": 1.02, "conduction_offset_eV": 1.12, "work_of_separation_J_per_m2": 1.39, "shortest_distance_across_A": 1.91, "interface_dipole_eV": 0.84, "alignment": "staggered (type II), with the lower conduction edge in InGaN₂ and the higher valence edge in ZnSiAs₂"}, "standard_errors": {}, "definitions": {"valence_offset_eV": "The film's valence edge less the substrate's.", "conduction_offset_eV": "The film's conduction edge less the substrate's.", "work_of_separation_J_per_m2": "The energy to part the interface into two relaxed slabs, with the film still strained.", "shortest_distance_across_A": "The shortest distance between an atom of the substrate and one of the film.", "interface_dipole_eV": "How far joining raises the film's levels against the substrate's, from where a common vacuum level puts them."}, "search": ["the learned potential PET-MAD, with D3's dispersion, relaxed 32 placings of 2 pairs of endings, and has a work of separation of 1.47 J/m² for this one", "InGaN₂ ends, before relaxing and in one cell of its face, in In₂N₂, Ga₂N₂ at 1.7 Å", "ZnSiAs₂ ends, before relaxing and in one cell of its face, in As₂, Zn₂Si₂ at 1.4 Å, As₄ at 2.8 Å (the cut goes through a plane of As₄, and leaves it partly filled, with As₂)", "InGaN₂'s indices are on its ordered cell's axes, and its (100) is the (11-20) face of its parent wurtzite"], "other_endings": ["in the same DFT with InGaN₂ ending in Ga₂N₂, In₂N₂ at 1.7 Å, which ranks 0.13 J/m² behind: valence offset +1.01 eV, conduction offset +1.11 eV, dipole −0.34 eV and work of separation 1.26 J/m², with a bare ionisation energy of 6.71 eV for InGaN₂ and Si–N nearest across (its joined cell's furthest atom, of N, moved 1.85 Å; less sure, for a rearranged joined cell and a rearranged bare slab)"], "bonding": "shortest distance across 1.91 Å (As–N, the film's atom first); contacts within 1.17 times their covalent radii and 0.7 Å of both atoms' shortest: As–N 3.1 per nm² at 1.91–1.94 Å, Zn–N 3.1 per nm² at 1.96–1.99 Å, Si–In 3.1 per nm² at 2.91–2.92 Å", "structure": {"cell_A": [[0.0, 5.848, 0.0], [-10.899, 0.0, 0.0], [0.0, 0.0, 57.6]], "symbols": "Ga Ga N N In In N N Ga Ga N N In In N N Ga Ga N N In In N N Ga Ga N N In In N N Ga Ga N N In In N N Ga Ga N N In In N N Ga Ga N N In In N N Ga Ga N N In In N N Ga Ga N N In In N N Ga Ga N N In In N N Ga Ga N N In In N N Ga Ga N N In In N N Ga Ga N N In In N N Ga Ga N N In In N N As As Zn Zn Si Si As As As As Zn Zn Si Si As As As As Zn Zn Si Si As As As As Zn Zn Si Si As As As As Zn Zn Si Si As As As As Zn Zn Si Si As As As As Zn Zn Si Si As As As As Zn Zn Si Si As As", "substrate_atoms": 112, "positions_from_the_learned_potential_A": [[-2.63, 3.64, 6.87], [-5.36, 2.21, 6.87], [-0.83, 3.78, 6.54], [-3.56, 2.07, 6.55], [-5.47, 4.88, 8.18], [-2.74, 0.97, 8.18], [-3.3, 4.76, 8.29], [-0.58, 1.09, 8.29], [-2.71, 3.85, 9.96], [-5.44, 2.0, 9.96], [-0.77, 3.78, 9.91], [-3.49, 2.07, 9.91], [-5.45, 4.84, 11.6], [-2.72, 1.01, 11.6], [-3.28, 4.77, 11.6], [-0.55, 1.08, 11.6], [-2.72, 3.86, 13.27], [-5.44, 1.99, 13.27], [-0.77, 3.76, 13.27], [-3.5, 2.09, 13.27], [-5.45, 4.84, 14.94], [-2.72, 1.01, 14.94], [-3.28, 4.77, 14.94], [-0.55, 1.08, 14.94], [-2.72, 3.86, 16.61], [-5.44, 1.99, 16.61], [-0.77, 3.76, 16.61], [-3.5, 2.09, 16.61], [-5.45, 4.84, 18.28], [-2.72, 1.01, 18.28], [-3.28, 4.77, 18.28], [-0.55, 1.08, 18.28], [-2.72, 3.86, 19.95], [-5.44, 1.99, 19.95], [-0.77, 3.76, 19.95], [-3.5, 2.09, 19.95], [-5.45, 4.84, 21.62], [-2.72, 1.01, 21.62], [-3.28, 4.77, 21.62], [-0.55, 1.08, 21.62], [-2.72, 3.86, 23.29], [-5.44, 1.99, 23.29], [-0.77, 3.76, 23.29], [-3.5, 2.09, 23.29], [-5.49, 4.82, 25.0], [-2.77, 1.03, 24.98], [-3.32, 4.8, 24.93], [-0.59, 1.04, 24.87], [-2.74, 3.91, 26.54], [-5.48, 1.96, 26.68], [-0.81, 3.72, 26.53], [-3.54, 2.15, 26.68], [-5.44, 4.83, 28.47], [-2.7, 1.31, 28.45], [-3.27, 4.98, 28.18], [-0.55, 0.98, 27.96], [-8.08, 3.64, 6.87], [-10.81, 2.21, 6.87], [-6.28, 3.78, 6.54], [-9.01, 2.07, 6.55], [-0.02, 4.88, 8.18], [-8.19, 0.97, 8.18], [-8.75, 4.76, 8.29], [-6.03, 1.09, 8.29], [-8.16, 3.85, 9.96], [-10.89, 2.0, 9.96], [-6.22, 3.78, 9.91], [-8.94, 2.07, 9.91], [-10.9, 4.84, 11.6], [-8.17, 1.01, 11.6], [-8.73, 4.77, 11.6], [-6.0, 1.08, 11.6], [-8.17, 3.86, 13.27], [-10.89, 1.99, 13.27], [-6.22, 3.76, 13.27], [-8.95, 2.09, 13.27], [-10.9, 4.84, 14.94], [-8.17, 1.01, 14.94], [-8.73, 4.77, 14.94], [-6.0, 1.08, 14.94], [-8.17, 3.86, 16.61], [-10.89, 1.99, 16.61], [-6.22, 3.76, 16.61], [-8.95, 2.09, 16.61], [-10.9, 4.84, 18.28], [-8.17, 1.01, 18.28], [-8.73, 4.77, 18.28], [-6.0, 1.08, 18.28], [-8.17, 3.86, 19.95], [-10.89, 1.99, 19.95], [-6.22, 3.76, 19.95], [-8.95, 2.09, 19.95], [-10.9, 4.84, 21.62], [-8.17, 1.01, 21.62], [-8.73, 4.77, 21.62], [-6.0, 1.08, 21.62], [-8.17, 3.86, 23.29], [-10.89, 1.99, 23.29], [-6.22, 3.76, 23.29], [-8.95, 2.09, 23.29], [-10.87, 4.85, 24.91], [-8.14, 1.0, 24.95], [-8.69, 4.75, 25.01], [-5.98, 1.08, 24.99], [-8.16, 3.81, 26.68], [-10.87, 1.97, 26.42], [-6.21, 3.76, 26.78], [-8.94, 2.04, 26.63], [-10.9, 4.67, 28.21], [-8.31, 0.91, 28.39], [-8.75, 4.63, 28.38], [-6.15, 1.0, 28.3], [-5.81, 1.65, 51.06], [-7.58, 5.63, 50.92], [-10.89, 2.72, 49.27], [-4.19, 0.91, 49.4], [-6.58, 3.51, 49.62], [-9.14, 0.94, 49.43], [-7.7, 2.16, 48.01], [-10.41, 5.04, 48.35], [-4.95, 4.72, 48.33], [-2.24, 1.98, 48.28], [-6.28, 0.47, 46.89], [-9.18, 3.56, 46.78], [-0.94, 0.48, 46.92], [-3.59, 3.44, 46.9], [-2.28, 4.92, 45.57], [-4.99, 2.08, 45.51], [-10.46, 1.91, 45.51], [-7.73, 4.92, 45.45], [-0.91, 3.46, 44.14], [-3.65, 0.53, 44.13], [-6.37, 3.45, 44.14], [-9.09, 0.53, 44.14], [-7.73, 2.0, 42.83], [-10.44, 5.0, 42.76], [-5.01, 4.83, 42.76], [-2.28, 2.0, 42.7], [-6.36, 0.54, 41.39], [-9.1, 3.45, 41.39], [-0.92, 0.53, 41.4], [-3.64, 3.46, 41.4], [-2.28, 4.92, 40.09], [-4.99, 2.08, 40.02], [-10.46, 1.91, 40.02], [-7.73, 4.92, 39.96], [-0.91, 3.46, 38.65], [-3.65, 0.53, 38.65], [-6.37, 3.45, 38.66], [-9.09, 0.53, 38.66], [-7.73, 2.0, 37.35], [-10.44, 5.0, 37.28], [-5.01, 4.83, 37.28], [-2.28, 2.0, 37.22], [-6.36, 0.54, 35.91], [-9.1, 3.45, 35.91], [-0.92, 0.53, 35.91], [-3.64, 3.46, 35.91], [-2.32, 4.92, 34.62], [-5.11, 2.14, 34.52], [-10.36, 1.86, 34.57], [-7.72, 4.97, 34.45], [-0.77, 3.51, 33.38], [-3.87, 0.41, 33.25], [-6.41, 3.54, 33.08], [-9.03, 0.57, 33.08], [-7.67, 2.1, 31.65], [-10.38, 4.91, 31.87], [-5.04, 4.76, 31.54], [-2.26, 1.93, 32.3], [-5.69, 1.58, 30.11], [-8.82, 3.83, 30.18], [-1.12, 0.5, 30.87], [-3.72, 2.84, 30.73], [-2.23, 4.4, 29.63], [-10.6, 1.78, 29.48]], "relaxed_positions_A": [[-2.63, 3.64, 6.87], [-5.36, 2.21, 6.87], [-0.83, 3.78, 6.54], [-3.56, 2.07, 6.55], [-5.47, 4.88, 8.18], [-2.74, 0.97, 8.18], [-3.3, 4.76, 8.29], [-0.58, 1.09, 8.29], [-2.71, 3.85, 9.96], [-5.44, 2.0, 9.96], [-0.77, 3.78, 9.91], [-3.49, 2.07, 9.91], [-5.45, 4.84, 11.6], [-2.72, 1.01, 11.6], [-3.28, 4.77, 11.6], [-0.55, 1.08, 11.6], [-2.72, 3.86, 13.27], [-5.44, 1.99, 13.27], [-0.77, 3.76, 13.27], [-3.5, 2.09, 13.27], [-5.45, 4.84, 14.94], [-2.72, 1.01, 14.94], [-3.28, 4.77, 14.94], [-0.55, 1.08, 14.94], [-2.72, 3.86, 16.61], [-5.44, 1.99, 16.61], [-0.77, 3.76, 16.61], [-3.5, 2.09, 16.61], [-5.45, 4.84, 18.28], [-2.72, 1.01, 18.28], [-3.28, 4.77, 18.28], [-0.55, 1.08, 18.28], [-2.72, 3.86, 19.95], [-5.44, 1.99, 19.95], [-0.77, 3.76, 19.95], [-3.5, 2.09, 19.95], [-5.45, 4.84, 21.62], [-2.72, 1.01, 21.62], [-3.28, 4.77, 21.62], [-0.55, 1.08, 21.62], [-2.72, 3.86, 23.29], [-5.44, 1.99, 23.29], [-0.77, 3.76, 23.29], [-3.5, 2.09, 23.29], [-5.48, 4.82, 25.01], [-2.76, 1.03, 25.0], [-3.32, 4.79, 24.93], [-0.59, 1.03, 24.85], [-2.75, 3.9, 26.56], [-5.48, 1.96, 26.68], [-0.81, 3.69, 26.52], [-3.54, 2.13, 26.67], [-5.45, 4.85, 28.49], [-2.7, 1.31, 28.46], [-3.29, 4.96, 28.19], [-0.53, 0.94, 27.96], [-8.08, 3.64, 6.87], [-10.81, 2.21, 6.87], [-6.28, 3.78, 6.54], [-9.01, 2.07, 6.55], [-0.02, 4.88, 8.18], [-8.19, 0.97, 8.18], [-8.75, 4.76, 8.29], [-6.03, 1.09, 8.29], [-8.16, 3.85, 9.96], [-10.89, 2.0, 9.96], [-6.22, 3.78, 9.91], [-8.94, 2.07, 9.91], [-10.9, 4.84, 11.6], [-8.17, 1.01, 11.6], [-8.73, 4.77, 11.6], [-6.0, 1.08, 11.6], [-8.17, 3.86, 13.27], [-10.89, 1.99, 13.27], [-6.22, 3.76, 13.27], [-8.95, 2.09, 13.27], [-10.9, 4.84, 14.94], [-8.17, 1.01, 14.94], [-8.73, 4.77, 14.94], [-6.0, 1.08, 14.94], [-8.17, 3.86, 16.61], [-10.89, 1.99, 16.61], [-6.22, 3.76, 16.61], [-8.95, 2.09, 16.61], [-10.9, 4.84, 18.28], [-8.17, 1.01, 18.28], [-8.73, 4.77, 18.28], [-6.0, 1.08, 18.28], [-8.17, 3.86, 19.95], [-10.89, 1.99, 19.95], [-6.22, 3.76, 19.95], [-8.95, 2.09, 19.95], [-10.9, 4.84, 21.62], [-8.17, 1.01, 21.62], [-8.73, 4.77, 21.62], [-6.0, 1.08, 21.62], [-8.17, 3.86, 23.29], [-10.89, 1.99, 23.29], [-6.22, 3.76, 23.29], [-8.95, 2.09, 23.29], [-10.87, 4.84, 24.93], [-8.14, 0.99, 24.95], [-8.69, 4.74, 24.99], [-5.98, 1.08, 24.97], [-8.16, 3.8, 26.69], [-10.87, 1.95, 26.43], [-6.21, 3.77, 26.78], [-8.93, 2.04, 26.62], [-10.92, 4.63, 28.24], [-8.32, 0.9, 28.4], [-8.76, 4.62, 28.35], [-6.17, 1.01, 28.27], [-5.83, 1.7, 51.04], [-7.6, 5.67, 50.9], [-10.91, 2.76, 49.25], [-4.21, 0.96, 49.39], [-6.6, 3.56, 49.6], [-9.17, 0.99, 49.42], [-7.73, 2.2, 48.0], [-10.43, 5.09, 48.33], [-4.97, 4.77, 48.32], [-2.26, 2.02, 48.27], [-6.31, 0.51, 46.87], [-9.2, 3.61, 46.76], [-0.96, 0.52, 46.91], [-3.61, 3.48, 46.88], [-2.3, 4.96, 45.56], [-5.02, 2.12, 45.49], [-10.49, 1.96, 45.49], [-7.75, 4.97, 45.43], [-0.93, 3.51, 44.12], [-3.67, 0.57, 44.11], [-6.39, 3.5, 44.12], [-9.11, 0.58, 44.12], [-7.75, 2.04, 42.81], [-10.47, 5.05, 42.75], [-5.04, 4.88, 42.75], [-2.3, 2.04, 42.69], [-6.38, 0.58, 41.38], [-9.12, 3.5, 41.37], [-0.94, 0.57, 41.38], [-3.66, 3.5, 41.38], [-2.3, 4.96, 40.07], [-5.02, 2.12, 40.01], [-10.49, 1.96, 40.01], [-7.75, 4.97, 39.95], [-0.93, 3.51, 38.63], [-3.67, 0.57, 38.63], [-6.39, 3.5, 38.64], [-9.11, 0.58, 38.64], [-7.75, 2.04, 37.33], [-10.47, 5.05, 37.26], [-5.04, 4.88, 37.26], [-2.3, 2.04, 37.2], [-6.38, 0.58, 35.89], [-9.12, 3.5, 35.89], [-0.94, 0.57, 35.9], [-3.66, 3.5, 35.9], [-2.33, 4.96, 34.61], [-5.13, 2.2, 34.51], [-10.38, 1.9, 34.55], [-7.74, 5.0, 34.42], [-0.77, 3.56, 33.34], [-3.91, 0.44, 33.25], [-6.44, 3.58, 33.04], [-9.05, 0.6, 33.06], [-7.69, 2.12, 31.63], [-10.42, 4.98, 31.81], [-5.06, 4.8, 31.55], [-2.29, 1.97, 32.32], [-5.71, 1.63, 30.07], [-8.87, 3.84, 30.18], [-1.2, 0.57, 30.85], [-3.75, 2.84, 30.72], [-2.24, 4.39, 29.67], [-10.58, 1.79, 29.48]], "largest_force_eV_per_A": 0.035}, "notes_on_the_results": {"known_limit": "Our DFT code often warns that a k-mesh, which is shifted off Γ, lacks the crystal's symmetry. For 107 bulk crystals with that warning, the HSE06 gaps were within 0.1 eV of VASP's. Its effect on the slabs is untested. ", "warnings": ["ZnSiAs₂'s bare levels, and so the dipole, are those of its partly filled plane, and may be far from a real surface's. So may the line-up, where the crystals hardly bond.", "The joined cell has rearranged, moving an atom of Zn in ZnSiAs₂ by 1.3 Å, and another search could end elsewhere.", "Alone, the slab of ZnSiAs₂ has rearranged, moving an atom of Zn by 1.2 Å. Its bare levels are that slab's, and the work is measured against it."]}, "run_times": ["structure search with the learned potential PET-MAD and D3 (176 atoms): 402 s on 16 vCPUs (AMD EPYC).", "r²SCAN+rVV10 potentials and edges of a bulk crystal in our DFT code, 2 runs (8 atoms): 4 to 8 s each on 16 vCPUs (AMD EPYC).", "HSE06 band edges of a bulk crystal in our DFT code, 2 runs (8 atoms): 18 to 22 s each on 16 vCPUs (AMD EPYC, Intel Xeon).", "r²SCAN+rVV10 relaxation of a slab in our DFT code, 5 runs (64 to 176 atoms): 75 to 1,194 s each on 16 vCPUs (AMD EPYC).", "r²SCAN+rVV10 single point of a slab in our DFT code, 5 runs (64 to 176 atoms): 42 to 325 s each on 16 vCPUs (AMD EPYC)."]}